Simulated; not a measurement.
{"series": "The ideal strength of B20 crystals in tension along [1 1 1]", "what_changes": "the crystal", "about": "These values are gathered from the members' own records, and the series may have further members that aren't given here. A pair of members is compared in the methods that have both. The methods disagree on it if two put it in opposite orders, each by more than any stated margin, and it's otherwise too close to tell if one is within that margin. Signs are counted likewise. A percentage is null where the mean size is within the margin. Agreement between methods doesn't show that they're right.", "quantities": [{"quantity": "the peak stress, in GPa", "methods_and_checks": ["The ideal strength is the first peak of the true stress against the engineering strain, along a path that keeps the cell's periodicity and the symmetry that the load leaves. It is an upper bound for a crystal with no defects, and real ones usually fail far below it. Each functional followed its own path in VASP 6.6.1 (a patched build). On the cases calculated so far, the main method missed its check against published measurements, most of them taken from abstracts or at second hand: the limit in tension should be at least the strength of the best whiskers, nanowires and sheets, and was 2.4 times that at the median of 31 axes. But it was over 10% below in 5, mostly fcc metals along [1 1 0], whose measurements are themselves doubtful. Over all, the order was right in 84% of the pairs whose measurements differ by over 30%."], "members": [{"member": "B20 CoSi", "r2SCAN": 33.4, "PBEsol": 32.8, "RPBE": 28.0}, {"member": "B20 RhSi", "r2SCAN": 19.6, "PBEsol": 20.8, "RPBE": 17.7}], "agreement": {"margin": 0.2, "all methods": {"on_each_member's_sign": {"agree": 2, "disagree": 0}, "on_each_pair's_order": {"agree": 1, "disagree": 0}}, "PBEsol against r2SCAN": {"on_each_member's_sign": {"agree": 2, "disagree": 0}, "on_each_pair's_order": {"agree": 1, "disagree": 0}, "mean_difference": 0.3, "mean_absolute_difference_as_percent_of_the_mean_size": 3.4, "mean_absolute_difference_in_changes_between_members_as_percent_of_their_mean_size": 13.0}, "RPBE against r2SCAN": {"on_each_member's_sign": {"agree": 2, "disagree": 0}, "on_each_pair's_order": {"agree": 1, "disagree": 0}, "mean_difference": -3.65, "mean_absolute_difference_as_percent_of_the_mean_size": 13.8, "mean_absolute_difference_in_changes_between_members_as_percent_of_their_mean_size": 25.4}}}, {"quantity": "the strain at the peak, in per cent", "methods_and_checks": ["The ideal strength is the first peak of the true stress against the engineering strain, along a path that keeps the cell's periodicity and the symmetry that the load leaves. It is an upper bound for a crystal with no defects, and real ones usually fail far below it. Each functional followed its own path in VASP 6.6.1 (a patched build). On the cases calculated so far, the main method missed its check against published measurements, most of them taken from abstracts or at second hand: the limit in tension should be at least the strength of the best whiskers, nanowires and sheets, and was 2.4 times that at the median of 31 axes. But it was over 10% below in 5, mostly fcc metals along [1 1 0], whose measurements are themselves doubtful. Over all, the order was right in 84% of the pairs whose measurements differ by over 30%."], "members": [{"member": "B20 CoSi", "r2SCAN": 25.0, "PBEsol": 25.0, "RPBE": 25.0}, {"member": "B20 RhSi", "r2SCAN": 20.0, "PBEsol": 25.0, "RPBE": 22.5}], "agreement": {"margin": 2.0, "all methods": {"on_each_member's_sign": {"agree": 2, "disagree": 0}, "on_each_pair's_order": {"agree": 0, "disagree": 0, "too_close_to_tell": 1}}, "PBEsol against r2SCAN": {"on_each_member's_sign": {"agree": 2, "disagree": 0}, "on_each_pair's_order": {"agree": 0, "disagree": 0, "too_close_to_tell": 1}, "mean_difference": 2.5, "mean_absolute_difference_as_percent_of_the_mean_size": 11.1, "mean_absolute_difference_in_changes_between_members_as_percent_of_their_mean_size": 100.0}, "RPBE against r2SCAN": {"on_each_member's_sign": {"agree": 2, "disagree": 0}, "on_each_pair's_order": {"agree": 1, "disagree": 0}, "mean_difference": 1.25, "mean_absolute_difference_as_percent_of_the_mean_size": 5.6, "mean_absolute_difference_in_changes_between_members_as_percent_of_their_mean_size": 50.0}}}]}